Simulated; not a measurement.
{"series": "Diffusion of H as an interstitial, at charge -1, along grain boundaries of HfO2 (monoclinic)", "what_changes": "the boundary", "about": "These values are gathered from the members' own records, and the series may have further members that aren't given here. A pair of members is compared in the methods that have both. The methods disagree on it if two put it in opposite orders, each by more than any stated margin, and it's otherwise too close to tell if one is within that margin. Signs are counted likewise. A percentage is null where the mean size is within the margin. Agreement between methods doesn't show that they're right.", "quantities": [{"quantity": "migration barrier in the easiest direction, in eV", "methods_and_checks": ["r²SCAN forms and saddles in the DFT code, from a learned potential's search, with the other methods as single points on those structures, scaled to their own lattices. They're at 0 K, with one defect in a small periodic cell. Each migration barrier counts from the lowest state in its own cell, so a boundary that binds the mover can have a higher one than the crystal and still carry more. A migration barrier leaves out the cost of forming the defect. A charged cell has no correction for its images. No antisites were sought. DD-PBE0 is a dielectric-dependent hybrid, whose share of exact exchange, 0.22, is one over r²SCAN's electronic permittivity of the host. This sort missed its lab check, of migration barriers in oxides. The mean error of r²SCAN was 2.69 eV for 6 measured activation energies, none in HfO₂ (75% of their size, with all of ours too low). Differences between movers in one oxide were off by 2.33 eV, or 166% of their measured size. A measured one can include the cost of forming the defect, which a migration barrier doesn't."], "members": [{"member": "(100) twin boundary", "r²SCAN": 1.9, "HSE06": 1.9, "DD-PBE0": 1.89, "PBEsol": 1.84}, {"member": "(110) twin boundary", "r²SCAN": 1.92, "HSE06": 1.91, "DD-PBE0": 1.89, "PBEsol": 2.05}, {"member": "(101) twin boundary", "r²SCAN": 1.34, "HSE06": 1.35, "DD-PBE0": 1.34, "PBEsol": 1.42}, {"member": "(011) twin boundary", "note": "For H as an interstitial, at the boundary: its route along [100] passes a form with an atom on another element's site, and such routes weren't sought systematically. For H as an interstitial, at the boundary: the two grains differ in potential, which draws its charge to one side, and which a real boundary's space charge would partly screen.", "r²SCAN": 1.45, "HSE06": 1.42, "DD-PBE0": 1.4, "PBEsol": 1.42}, {"member": "(-111) twin boundary", "note": "For H as an interstitial, at the boundary: its route along [101] passes a form with an atom on another element's site, and such routes weren't sought systematically.", "r²SCAN": 2.13, "HSE06": 2.14, "DD-PBE0": 2.13, "PBEsol": 2.03}], "agreement": {"margin": 0.05, "all methods": {"on_each_member's_sign": {"agree": 5, "disagree": 0}, "on_each_pair's_order": {"agree": 7, "disagree": 0, "too_close_to_tell": 3}}, "HSE06 against r²SCAN": {"on_each_member's_sign": {"agree": 5, "disagree": 0}, "on_each_pair's_order": {"agree": 9, "disagree": 0, "too_close_to_tell": 1}, "mean_difference": -0.004, "mean_absolute_difference_as_percent_of_the_mean_size": 0.7, "mean_absolute_difference_in_changes_between_members_as_percent_of_their_mean_size": 4.9}, "DD-PBE0 against r²SCAN": {"on_each_member's_sign": {"agree": 5, "disagree": 0}, "on_each_pair's_order": {"agree": 9, "disagree": 0, "too_close_to_tell": 1}, "mean_difference": -0.018, "mean_absolute_difference_as_percent_of_the_mean_size": 1.0, "mean_absolute_difference_in_changes_between_members_as_percent_of_their_mean_size": 6.3}, "PBEsol against r²SCAN": {"on_each_member's_sign": {"agree": 5, "disagree": 0}, "on_each_pair's_order": {"agree": 7, "disagree": 0, "too_close_to_tell": 3}, "mean_difference": 0.004, "mean_absolute_difference_as_percent_of_the_mean_size": 4.6, "mean_absolute_difference_in_changes_between_members_as_percent_of_their_mean_size": 29.3}}}, {"quantity": "migration barrier in the easiest direction less the perfect crystal's, in eV", "methods_and_checks": ["r²SCAN forms and saddles in the DFT code, from a learned potential's search, with the other methods as single points on those structures, scaled to their own lattices. They're at 0 K, with one defect in a small periodic cell. Each migration barrier counts from the lowest state in its own cell, so a boundary that binds the mover can have a higher one than the crystal and still carry more. A migration barrier leaves out the cost of forming the defect. A charged cell has no correction for its images. No antisites were sought. DD-PBE0 is a dielectric-dependent hybrid, whose share of exact exchange, 0.22, is one over r²SCAN's electronic permittivity of the host. This sort missed its lab check, of migration barriers in oxides. The mean error of r²SCAN was 2.69 eV for 6 measured activation energies, none in HfO₂ (75% of their size, with all of ours too low). Differences between movers in one oxide were off by 2.33 eV, or 166% of their measured size. A measured one can include the cost of forming the defect, which a migration barrier doesn't."], "members": [{"member": "(100) twin boundary", "r²SCAN": 0.27, "HSE06": 0.27, "DD-PBE0": 0.27, "PBEsol": 0.27}, {"member": "(110) twin boundary", "r²SCAN": 0.29, "HSE06": 0.28, "DD-PBE0": 0.28, "PBEsol": 0.49}, {"member": "(101) twin boundary", "r²SCAN": -0.29, "HSE06": -0.28, "DD-PBE0": -0.28, "PBEsol": -0.14}, {"member": "(011) twin boundary", "note": "For H as an interstitial, at the boundary: its route along [100] passes a form with an atom on another element's site, and such routes weren't sought systematically. For H as an interstitial, at the boundary: the two grains differ in potential, which draws its charge to one side, and which a real boundary's space charge would partly screen.", "r²SCAN": -0.18, "HSE06": -0.21, "DD-PBE0": -0.22, "PBEsol": -0.14}, {"member": "(-111) twin boundary", "note": "For H as an interstitial, at the boundary: its route along [101] passes a form with an atom on another element's site, and such routes weren't sought systematically.", "r²SCAN": 0.5, "HSE06": 0.51, "DD-PBE0": 0.51, "PBEsol": 0.47}], "agreement": {"margin": 0.05, "all methods": {"on_each_member's_sign": {"agree": 5, "disagree": 0}, "on_each_pair's_order": {"agree": 7, "disagree": 0, "too_close_to_tell": 3}}, "HSE06 against r²SCAN": {"on_each_member's_sign": {"agree": 5, "disagree": 0}, "on_each_pair's_order": {"agree": 9, "disagree": 0, "too_close_to_tell": 1}, "mean_difference": -0.004, "mean_absolute_difference_as_percent_of_the_mean_size": 3.9, "mean_absolute_difference_in_changes_between_members_as_percent_of_their_mean_size": 4.9}, "DD-PBE0 against r²SCAN": {"on_each_member's_sign": {"agree": 5, "disagree": 0}, "on_each_pair's_order": {"agree": 9, "disagree": 0, "too_close_to_tell": 1}, "mean_difference": -0.006, "mean_absolute_difference_as_percent_of_the_mean_size": 4.6, "mean_absolute_difference_in_changes_between_members_as_percent_of_their_mean_size": 5.9}, "PBEsol against r²SCAN": {"on_each_member's_sign": {"agree": 5, "disagree": 0}, "on_each_pair's_order": {"agree": 7, "disagree": 0, "too_close_to_tell": 3}, "mean_difference": 0.072, "mean_absolute_difference_as_percent_of_the_mean_size": 27.5, "mean_absolute_difference_in_changes_between_members_as_percent_of_their_mean_size": 29.8}}}]}